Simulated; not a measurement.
{"series": "The midpoint of the slip by 1/2[1 -1 1] on (1 1 0) in bcc W(1−x)Ti(x)", "what_changes": "the composition", "about": "These values are gathered from the members' own records, and the series may have further members that aren't given here. A pair of members is compared in the methods that have both. The methods disagree on it if two put it in opposite orders, each by more than any stated margin, and it's otherwise too close to tell if one is within that margin. Signs are counted likewise. A percentage is null where the mean size is within the margin. Agreement between methods doesn't show that they're right.", "quantities": [{"quantity": "the fault's energy, in mJ/m²", "methods_and_checks": ["r²SCAN relaxed a member in the DFT code, with plane waves and PAW, and any other functional is a single point on that structure, scaled to its own volume but for HSE06 and TASK. The energy of slip hasn't been checked against measurements."], "members": [{"member": "x = 0", "r2SCAN": 1951.0, "PBEsol": 1829.0, "RPBE": 1709.0}, {"member": "x = 0.083", "note": "Its 3 quasirandom cells span 0.1 mJ/m².", "r2SCAN": 1951.0, "PBEsol": 1875.0, "RPBE": 1735.0}, {"member": "x = 0.167", "note": "Its 3 quasirandom cells span 8.4 mJ/m².", "r2SCAN": 1708.0, "PBEsol": 1686.0, "RPBE": 1535.0}, {"member": "x = 0.333", "note": "Its 3 quasirandom cells span 12.2 mJ/m². r²SCAN gave atoms moments of up to 0.64 μB, though the host isn't a magnet. It tends to overstate metals' magnetism.", "r2SCAN": 1260.0, "PBEsol": 1245.0, "RPBE": 1130.0}], "agreement": {"margin": 3.0, "all methods": {"on_each_member's_sign": {"agree": 4, "disagree": 0}, "on_each_pair's_order": {"agree": 5, "disagree": 0, "too_close_to_tell": 1}}, "PBEsol against r2SCAN": {"on_each_member's_sign": {"agree": 4, "disagree": 0}, "on_each_pair's_order": {"agree": 5, "disagree": 0, "too_close_to_tell": 1}, "mean_difference": -58.8, "mean_absolute_difference_as_percent_of_the_mean_size": 3.4, "mean_absolute_difference_in_changes_between_members_as_percent_of_their_mean_size": 16.2}, "RPBE against r2SCAN": {"on_each_member's_sign": {"agree": 4, "disagree": 0}, "on_each_pair's_order": {"agree": 5, "disagree": 0, "too_close_to_tell": 1}, "mean_difference": -190.0, "mean_absolute_difference_as_percent_of_the_mean_size": 11.1, "mean_absolute_difference_in_changes_between_members_as_percent_of_their_mean_size": 16.4}}}]}